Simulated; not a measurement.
{"series": "Adsorption of the chlorosilanes on TiN(111), with a full layer of NH in the places of the next N, beyond DFT", "what_changes": "the number of Cl", "about": "These values are gathered from the members' own records, and the series may have further members that aren't given here. A pair of members is compared in the methods that have both. The methods disagree on it if two put it in opposite orders, each by more than any stated margin, and it's otherwise too close to tell if one is within that margin. Signs are counted likewise. A percentage is null where the mean size is within the margin. Agreement between methods doesn't show that they're right.", "quantities": [{"quantity": "adsorption energy, in eV", "methods_and_checks": ["Plane-wave PAW DFT, with one adsorbate in a periodic slab's cell. A learned potential proposed the poses, r²SCAN+rVV10 relaxed the best, and the other functionals took its lowest structure, which they relaxed again on metals and left as it was elsewhere, so another form may be lower in them. Each value is for the lowest structure found in which the adsorbate stays whole, counted from the clean slab and the free adsorbate, and is negative for binding. A member that reacted in every start, or in effect in its lowest structure, is missing. Reactions weren't searched for and no barrier was calculated, so a member with no remark on a lower product may be only metastable too. Members can also differ in their cell, as each one's coverage shows, and unlike surfaces in their slab's thickness and in how fully they're ended. The methods beyond DFT are single points on r²SCAN+rVV10's structures. The RPA takes the whole slab and PBEsol's orbitals, and rSE adds renormalised single excitations. A CCSD(T)-corrected value is RPA+rSE's on the slab, or failing that r²SCAN+rVV10's, plus CCSD(T)'s difference from it on a capped cluster."], "members": [{"member": "SiH4", "note": "1.1 per nm²; no bond to the surface; in r²SCAN+rVV10 its class is unchecked against measurements; in RPA its class is unchecked against measurements", "RPA": -0.16, "r²SCAN+rVV10": -0.21, "rev-vdW-DF2": -0.2, "vdW-DF2": -0.21}, {"member": "SiH2Cl2", "note": "1.1 per nm²; no bond to the surface; in r²SCAN+rVV10 its class is unchecked against measurements; in RPA its class is unchecked against measurements", "RPA": -0.28, "r²SCAN+rVV10": -0.35, "rev-vdW-DF2": -0.31, "vdW-DF2": -0.34}, {"member": "SiCl4", "note": "1.1 per nm²; no bond to the surface; in r²SCAN+rVV10 its class is unchecked against measurements; in RPA its class is unchecked against measurements", "RPA": -0.32, "r²SCAN+rVV10": -0.4, "rev-vdW-DF2": -0.35, "vdW-DF2": -0.4}], "agreement": {"margin": 0.05, "all methods": {"on_each_member's_sign": {"agree": 3, "disagree": 0}, "on_each_pair's_order": {"agree": 2, "disagree": 0, "too_close_to_tell": 1}}, "r²SCAN+rVV10 against RPA": {"on_each_member's_sign": {"agree": 3, "disagree": 0}, "on_each_pair's_order": {"agree": 2, "disagree": 0, "too_close_to_tell": 1}, "mean_difference": -0.0667, "mean_absolute_difference_as_percent_of_the_mean_size": 26.3, "mean_absolute_difference_in_changes_between_members_as_percent_of_their_mean_size": 18.8}, "rev-vdW-DF2 against RPA": {"on_each_member's_sign": {"agree": 3, "disagree": 0}, "on_each_pair's_order": {"agree": 2, "disagree": 0, "too_close_to_tell": 1}, "mean_difference": -0.0333, "mean_absolute_difference_as_percent_of_the_mean_size": 13.2, "mean_absolute_difference_in_changes_between_members_as_percent_of_their_mean_size": 6.3}, "vdW-DF2 against RPA": {"on_each_member's_sign": {"agree": 3, "disagree": 0}, "on_each_pair's_order": {"agree": 2, "disagree": 0, "too_close_to_tell": 1}, "mean_difference": -0.0633, "mean_absolute_difference_as_percent_of_the_mean_size": 25.0, "mean_absolute_difference_in_changes_between_members_as_percent_of_their_mean_size": 18.8}}}]}